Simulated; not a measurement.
{"series": "Thermal ALD on NbSi₂(10-12) from NbI5", "what_changes": "the co-reactant", "about": "These values are gathered from the members' own records, and the series may have further members that aren't given here. A pair of members is compared in the methods that have both. The methods disagree on it if two put it in opposite orders, each by more than any stated margin, and it's otherwise too close to tell if one is within that margin. Signs are counted likewise. A percentage is null where the mean size is within the margin. Agreement between methods doesn't show that they're right.", "quantities": [{"quantity": "the lowest temperature at which the film grows, limited or not, in K", "methods_and_checks": ["Our own mean-field simulations of thermal ALD on one face of the film, every 25 °C from 50 to 650 °C, with rate constants from plane-wave DFT: rev-vdW-DF2's structures and vibrations, and each functional's single points. The model has only the film's own surface and buries free carbon only where a quantity says so, so it can miss the decomposition that ends a real window. It assumes that by-products never return, so that an uphill cycle can run, that a dose of Si or B limits itself, and that just one layer of a compound film can react in a cycle, and mixes freely. It also assumes that H and a co-reactant's own species don't crowd the precursor's, though in DFT's layers they do. Many windows rest on that, so a note gives rev-vdW-DF2's value with shared crowding where it differs. Each cycle has its own list of steps, whose choice can change a carbon-bearing precursor's growth hundreds of times, and decide whether there is any. A full layer can jam, since a step's products need their whole size in it, which can give a false lack of growth. Growth can be very sensitive to those sizes: making one residue 7% smaller cut one cycle's a hundredfold, and giving fragments that differ only in H their own sizes, in place of one, moved some onsets by over 200 K, in several functionals alike. Growth counts as the film's where it's near its composition, the precursor doesn't go on depositing with its residues, and no one foreign solid stays favoured, with over one atom a nm² of its foreign elements on the face, through all the doses (in unlimited growth, the precursor's) of the last cycle, or of most of the last ones where they swing. One usually is after some dose, so a real film may be impure. Growth doesn't count as self-limited where a longer dose of the precursor, or of a co-reactant with Al or Zn, was found to raise the deposit steeply, to several layers. All four functionals put every checked deposition from a halide, a carbonyl or RuO4 too far uphill, by about half of its enthalpy's mean size, so a lack of growth, or etching, may be false even where they agree. This model missed our pass mark against published processes (70% of each outcome right, and temperatures within 50 K, better than guessing their median and 75% in order). So did an earlier version, whose cases guided its changes. It ran at its own doses, on flat faces, and is fitted to no case, but wasn't built blind to any. Growth counted, self-limited or not, at any temperature that the paper tried, unless one foreign solid stayed favoured. The figures are rev-vdW-DF2's. Its new cases are too few for a pass. Of 6 processes that grew the metal, it grew it in 3, but all of those are just old cases with one more dose. In 6 that grew an oxide or a nitride, it grew no metal, but nothing else either. For 7 precursors, its temperatures of decomposition were a mean 219 K from the published ones (42% of the absolute temperature; +162 K with its sign), or 120 K (23%; +40 K) if their carbon can become graphite, against 85 K for guessing their median. Many of the published ones are only upper bounds, and one is disputed. On the old cases, which are no test of the changes, it grew the metal in 19 of the 24 that did (RPBE in 4, and rev-vdW-DF2 in 2 if every adsorbate crowds every other), and wrongly in 3 of the 11 that didn't. It was off by 78 K (16%; +58 K) in 18 lowest reported temperatures of growth, against 47 K for guessing, and by 267 K (50%; +255 K) in 8 of decomposition, or 126 K (24%; +37 K) with graphite, against 86 K. Temperatures outside 50 to 650 °C count as those ends, and without graphite 9 of the 15 precursors didn't decompose below 650 °C. Most of the processes that grew the metal burn the ligands of Ru, Rh or Ir, and none confirms the model's growth from a chloride, or of a silicide or an aluminide. The model also missed our pass mark on published processes for Co, Cu, Ni, Pt, W and four nitrides, with no silicide or aluminide among them. They were listed beforehand, but the model was then changed after runs on closely related cycles, and a few weren't calculated. In rev-vdW-DF2 it grew the metal in 13 of 15 that did (7 if every adsorbate crowds every other, and 4 in RPBE), though two of those were only a Cu precursor's own decomposition. The count stayed at 13 until more of nitrogen's steps were added, which made it 14, but that came after these results had been seen, so the gain is no test. It grew the metal in just 2 of 12 more that had been set aside as poorer tests. It grew a conducting nitride in 2 of 10 that did, and only from 450 °C. Of 28 that gave an oxide, another nitride or nothing, it wrongly grew the conductor in 11 (4 with that crowding), and nothing in 14. With O₂ or O₃ as the only co-reactant, all 12 processes of Co, Cu, Ni and W really gave oxides, but it gave the metal in 7. It was off by a mean 122 K (23% of the absolute temperature; +89 K with its sign) in 11 lowest reported temperatures of growth, most of all on the nitrides, against 79 K for guessing their median. In 11 temperatures of decomposition, many only bounds and none on Cu or Ni, it was off by 264 K (51%; +264 K), or 135 K (26%; +84 K) with graphite, against 66 K. Those figures count as 650 °C the 2 that didn't grow below that, and the 7 that didn't decompose (1 with graphite)."], "members": [{"member": "Si2Cl6 and then H2", "note": "None up to 923 K in rev-vdW-DF2, r²SCAN+rVV10, optB88-vdW and RPBE. That rate is an upper bound, and the pressure can be several powers of ten off, so any etching, onset or end of growth there is unsure. In rev-vdW-DF2 NbI5's dose is over 10,000 times its vapour pressure at 50 to 75 °C, so it would probably just condense there. The model doesn't let it, so any growth there may be false. In rev-vdW-DF2 at 175 to 400 °C a dose converts or removes nearly all of the main solid in the one layer within reach, so with a deeper reach it might go on. Near or below the simulated amounts of I*, DFT's layers rebuild the face or react, so their saturation is unsure, and a real face may go on reacting."}, {"member": "Si2H6", "note": "None up to 923 K in r²SCAN+rVV10 and RPBE. With shared crowding, none. That rate is an upper bound, and the pressure can be several powers of ten off, so any etching, onset or end of growth there is unsure. In rev-vdW-DF2 NbI5's dose is over 10,000 times its vapour pressure at 50 to 75 °C, so it would probably just condense there. The model doesn't let it, so any growth there may be false. In rev-vdW-DF2 at 150 to 400 °C a dose converts or removes nearly all of the main solid in the one layer within reach, so with a deeper reach it might go on. Near or below the simulated amounts of H*, I* and Si*, DFT's layers rebuild the face or react, so their saturation is unsure, and a real face may go on reacting.", "rev-vdW-DF2": 373.0, "optB88-vdW": 373.0}, {"member": "Si3H8", "note": "None up to 923 K in RPBE. That rate is an upper bound, and the pressure can be several powers of ten off, so any etching, onset or end of growth there is unsure. In rev-vdW-DF2 NbI5's dose is over 10,000 times its vapour pressure at 50 to 75 °C, so it would probably just condense there. The model doesn't let it, so any growth there may be false. Such swings need the model's uniform layer, and may not be real. In rev-vdW-DF2 at 150 to 400 °C a dose converts or removes nearly all of the main solid in the one layer within reach, so with a deeper reach it might go on. Near or below the simulated amounts of I* and Si*, DFT's layers rebuild the face or react, so their saturation is unsure, and a real face may go on reacting.", "rev-vdW-DF2": 348.0, "r²SCAN+rVV10": 373.0, "optB88-vdW": 348.0}, {"member": "SiCl4 and then H2", "note": "None up to 923 K in rev-vdW-DF2, r²SCAN+rVV10, optB88-vdW and RPBE. That rate is an upper bound, and the pressure can be several powers of ten off, so any etching, onset or end of growth there is unsure. In rev-vdW-DF2 NbI5's dose is over 10,000 times its vapour pressure at 50 to 75 °C, so it would probably just condense there. The model doesn't let it, so any growth there may be false. In rev-vdW-DF2 at 175 to 400 °C a dose converts or removes nearly all of the main solid in the one layer within reach, so with a deeper reach it might go on. Near or below the simulated amounts of I*, DFT's layers rebuild the face or react, so their saturation is unsure, and a real face may go on reacting."}, {"member": "SiH2Cl2", "note": "None up to 923 K in rev-vdW-DF2, r²SCAN+rVV10, optB88-vdW and RPBE. That rate is an upper bound, and the pressure can be several powers of ten off, so any etching, onset or end of growth there is unsure. In rev-vdW-DF2 NbI5's dose is over 10,000 times its vapour pressure at 50 to 75 °C, so it would probably just condense there. The model doesn't let it, so any growth there may be false. In rev-vdW-DF2 at 200 to 400 °C a dose converts or removes nearly all of the main solid in the one layer within reach, so with a deeper reach it might go on. Near or below the simulated amounts of Cl* and I*, DFT's layers rebuild the face or react, so their saturation is unsure, and a real face may go on reacting."}, {"member": "SiH2I2", "note": "None up to 923 K in r²SCAN+rVV10 and RPBE. With shared crowding, none. That rate is an upper bound, and the pressure can be several powers of ten off, so any etching, onset or end of growth there is unsure. In rev-vdW-DF2 NbI5's dose is over 10,000 times its vapour pressure at 50 to 75 °C, so it would probably just condense there. The model doesn't let it, so any growth there may be false. In rev-vdW-DF2 at 150 to 400 °C a dose converts or removes nearly all of the main solid in the one layer within reach, so with a deeper reach it might go on. Near or below the simulated amounts of I* and Si*, DFT's layers rebuild the face or react, so their saturation is unsure, and a real face may go on reacting.", "rev-vdW-DF2": 373.0, "optB88-vdW": 373.0}, {"member": "SiH3CH3", "note": "None up to 923 K in rev-vdW-DF2, r²SCAN+rVV10, optB88-vdW and RPBE. That rate is an upper bound, and the pressure can be several powers of ten off, so any etching, onset or end of growth there is unsure. In rev-vdW-DF2 NbI5's dose is over 10,000 times its vapour pressure at 50 to 75 °C, so it would probably just condense there. The model doesn't let it, so any growth there may be false. At 150 °C in optB88-vdW the cycles don't settle, but swing, and their mean is given. Such swings need the model's uniform layer, and may not be real. In rev-vdW-DF2 at 150 to 400 °C a dose converts or removes nearly all of the main solid in the one layer within reach, so with a deeper reach it might go on. Near or below the simulated amounts of I* and Si*, DFT's layers rebuild the face or react, so their saturation is unsure, and a real face may go on reacting."}, {"member": "SiH3Cl", "note": "None up to 923 K in r²SCAN+rVV10 and RPBE. With shared crowding, none. That rate is an upper bound, and the pressure can be several powers of ten off, so any etching, onset or end of growth there is unsure. In rev-vdW-DF2 NbI5's dose is over 10,000 times its vapour pressure at 50 to 75 °C, so it would probably just condense there. The model doesn't let it, so any growth there may be false. In rev-vdW-DF2 at 150 to 400 °C a dose converts or removes nearly all of the main solid in the one layer within reach, so with a deeper reach it might go on. Near or below the simulated amounts of Cl*, I* and Si*, DFT's layers rebuild the face or react, so their saturation is unsure, and a real face may go on reacting.", "rev-vdW-DF2": 373.0, "optB88-vdW": 373.0}, {"member": "SiH3N(CH3)2", "note": "None up to 923 K in rev-vdW-DF2, r²SCAN+rVV10, optB88-vdW and RPBE. That rate is an upper bound, and the pressure can be several powers of ten off, so any etching, onset or end of growth there is unsure. In rev-vdW-DF2 NbI5's dose is over 10,000 times its vapour pressure at 50 to 75 °C, so it would probably just condense there. The model doesn't let it, so any growth there may be false. In rev-vdW-DF2 at 225 to 400 °C a dose converts or removes nearly all of the main solid in the one layer within reach, so with a deeper reach it might go on. Near or below the simulated amounts of I*, NH*, N* and Si*, DFT's layers rebuild the face or react, so their saturation is unsure, and a real face may go on reacting."}, {"member": "SiH4", "note": "None up to 923 K in r²SCAN+rVV10 and RPBE. With shared crowding, none. That rate is an upper bound, and the pressure can be several powers of ten off, so any etching, onset or end of growth there is unsure. In rev-vdW-DF2 NbI5's dose is over 10,000 times its vapour pressure at 50 to 75 °C, so it would probably just condense there. The model doesn't let it, so any growth there may be false. At 75 °C in r²SCAN+rVV10, where no growth is given, Nb starts to deposit within 200 more cycles, though perhaps not as the pure film. A functional was run so long at one temperature at most, so growth may start late at others too. In rev-vdW-DF2 at 150 to 400 °C a dose converts or removes nearly all of the main solid in the one layer within reach, so with a deeper reach it might go on. Near or below the simulated amounts of H*, I* and Si*, DFT's layers rebuild the face or react, so their saturation is unsure, and a real face may go on reacting.", "rev-vdW-DF2": 348.0, "optB88-vdW": 373.0}, {"member": "SiH4 and then H2", "note": "None up to 923 K in r²SCAN+rVV10 and RPBE. With shared crowding, none. That rate is an upper bound, and the pressure can be several powers of ten off, so any etching, onset or end of growth there is unsure. In rev-vdW-DF2 NbI5's dose is over 10,000 times its vapour pressure at 50 to 75 °C, so it would probably just condense there. The model doesn't let it, so any growth there may be false. At 50 °C in r²SCAN+rVV10, where no growth is given, Nb starts to deposit within 200 more cycles, though perhaps not as the pure film. A functional was run so long at one temperature at most, so growth may start late at others too. In rev-vdW-DF2 at 150 to 400 °C a dose converts or removes nearly all of the main solid in the one layer within reach, so with a deeper reach it might go on. Near or below the simulated amounts of H*, I* and Si*, DFT's layers rebuild the face or react, so their saturation is unsure, and a real face may go on reacting.", "rev-vdW-DF2": 348.0, "optB88-vdW": 373.0}, {"member": "SiHCl3 and then H2", "note": "None up to 923 K in rev-vdW-DF2, r²SCAN+rVV10, optB88-vdW and RPBE. That rate is an upper bound, and the pressure can be several powers of ten off, so any etching, onset or end of growth there is unsure. In rev-vdW-DF2 NbI5's dose is over 10,000 times its vapour pressure at 50 to 75 °C, so it would probably just condense there. The model doesn't let it, so any growth there may be false. In rev-vdW-DF2 at 225 to 400 °C a dose converts or removes nearly all of the main solid in the one layer within reach, so with a deeper reach it might go on. Near or below the simulated amounts of Cl* and I*, DFT's layers rebuild the face or react, so their saturation is unsure, and a real face may go on reacting."}], "agreement": {"all methods": {"on_each_member's_sign": {"agree": 6, "disagree": 0}, "on_each_pair's_order": {"agree": 0, "disagree": 0, "too_close_to_tell": 15}}, "optB88-vdW against rev-vdW-DF2": {"on_each_member's_sign": {"agree": 6, "disagree": 0}, "on_each_pair's_order": {"agree": 0, "disagree": 0, "too_close_to_tell": 15}, "mean_difference": 8.33, "mean_absolute_difference_as_percent_of_the_mean_size": 2.3, "mean_absolute_difference_in_changes_between_members_as_percent_of_their_mean_size": null}}}, {"quantity": "the width of the film's window of self-limited growth up to 400 °C, in K (25 for each temperature in it)", "methods_and_checks": ["Our own mean-field simulations of thermal ALD on one face of the film, every 25 °C from 50 to 650 °C, with rate constants from plane-wave DFT: rev-vdW-DF2's structures and vibrations, and each functional's single points. The model has only the film's own surface and buries free carbon only where a quantity says so, so it can miss the decomposition that ends a real window. It assumes that by-products never return, so that an uphill cycle can run, that a dose of Si or B limits itself, and that just one layer of a compound film can react in a cycle, and mixes freely. It also assumes that H and a co-reactant's own species don't crowd the precursor's, though in DFT's layers they do. Many windows rest on that, so a note gives rev-vdW-DF2's value with shared crowding where it differs. Each cycle has its own list of steps, whose choice can change a carbon-bearing precursor's growth hundreds of times, and decide whether there is any. A full layer can jam, since a step's products need their whole size in it, which can give a false lack of growth. Growth can be very sensitive to those sizes: making one residue 7% smaller cut one cycle's a hundredfold, and giving fragments that differ only in H their own sizes, in place of one, moved some onsets by over 200 K, in several functionals alike. Growth counts as the film's where it's near its composition, the precursor doesn't go on depositing with its residues, and no one foreign solid stays favoured, with over one atom a nm² of its foreign elements on the face, through all the doses (in unlimited growth, the precursor's) of the last cycle, or of most of the last ones where they swing. One usually is after some dose, so a real film may be impure. Growth doesn't count as self-limited where a longer dose of the precursor, or of a co-reactant with Al or Zn, was found to raise the deposit steeply, to several layers. All four functionals put every checked deposition from a halide, a carbonyl or RuO4 too far uphill, by about half of its enthalpy's mean size, so a lack of growth, or etching, may be false even where they agree. This model missed our pass mark against published processes (70% of each outcome right, and temperatures within 50 K, better than guessing their median and 75% in order). So did an earlier version, whose cases guided its changes. It ran at its own doses, on flat faces, and is fitted to no case, but wasn't built blind to any. Growth counted, self-limited or not, at any temperature that the paper tried, unless one foreign solid stayed favoured. The figures are rev-vdW-DF2's. Its new cases are too few for a pass. Of 6 processes that grew the metal, it grew it in 3, but all of those are just old cases with one more dose. In 6 that grew an oxide or a nitride, it grew no metal, but nothing else either. For 7 precursors, its temperatures of decomposition were a mean 219 K from the published ones (42% of the absolute temperature; +162 K with its sign), or 120 K (23%; +40 K) if their carbon can become graphite, against 85 K for guessing their median. Many of the published ones are only upper bounds, and one is disputed. On the old cases, which are no test of the changes, it grew the metal in 19 of the 24 that did (RPBE in 4, and rev-vdW-DF2 in 2 if every adsorbate crowds every other), and wrongly in 3 of the 11 that didn't. It was off by 78 K (16%; +58 K) in 18 lowest reported temperatures of growth, against 47 K for guessing, and by 267 K (50%; +255 K) in 8 of decomposition, or 126 K (24%; +37 K) with graphite, against 86 K. Temperatures outside 50 to 650 °C count as those ends, and without graphite 9 of the 15 precursors didn't decompose below 650 °C. Most of the processes that grew the metal burn the ligands of Ru, Rh or Ir, and none confirms the model's growth from a chloride, or of a silicide or an aluminide. The model also missed our pass mark on published processes for Co, Cu, Ni, Pt, W and four nitrides, with no silicide or aluminide among them. They were listed beforehand, but the model was then changed after runs on closely related cycles, and a few weren't calculated. In rev-vdW-DF2 it grew the metal in 13 of 15 that did (7 if every adsorbate crowds every other, and 4 in RPBE), though two of those were only a Cu precursor's own decomposition. The count stayed at 13 until more of nitrogen's steps were added, which made it 14, but that came after these results had been seen, so the gain is no test. It grew the metal in just 2 of 12 more that had been set aside as poorer tests. It grew a conducting nitride in 2 of 10 that did, and only from 450 °C. Of 28 that gave an oxide, another nitride or nothing, it wrongly grew the conductor in 11 (4 with that crowding), and nothing in 14. With O₂ or O₃ as the only co-reactant, all 12 processes of Co, Cu, Ni and W really gave oxides, but it gave the metal in 7. It was off by a mean 122 K (23% of the absolute temperature; +89 K with its sign) in 11 lowest reported temperatures of growth, most of all on the nitrides, against 79 K for guessing their median. In 11 temperatures of decomposition, many only bounds and none on Cu or Ni, it was off by 264 K (51%; +264 K), or 135 K (26%; +84 K) with graphite, against 66 K. Those figures count as 650 °C the 2 that didn't grow below that, and the 7 that didn't decompose (1 with graphite)."], "members": [{"member": "Si2Cl6 and then H2", "note": "That rate is an upper bound, and the pressure can be several powers of ten off, so any etching, onset or end of growth there is unsure. In rev-vdW-DF2 NbI5's dose is over 10,000 times its vapour pressure at 50 to 75 °C, so it would probably just condense there. The model doesn't let it, so any growth there may be false. In rev-vdW-DF2 at 175 to 400 °C a dose converts or removes nearly all of the main solid in the one layer within reach, so with a deeper reach it might go on. Near or below the simulated amounts of I*, DFT's layers rebuild the face or react, so their saturation is unsure, and a real face may go on reacting.", "rev-vdW-DF2": 0.0, "r²SCAN+rVV10": 0.0, "optB88-vdW": 0.0, "RPBE": 0.0}, {"member": "Si2H6", "note": "With shared crowding, 0 K. That rate is an upper bound, and the pressure can be several powers of ten off, so any etching, onset or end of growth there is unsure. In rev-vdW-DF2 NbI5's dose is over 10,000 times its vapour pressure at 50 to 75 °C, so it would probably just condense there. The model doesn't let it, so any growth there may be false. In rev-vdW-DF2 at 150 to 400 °C a dose converts or removes nearly all of the main solid in the one layer within reach, so with a deeper reach it might go on. Near or below the simulated amounts of H*, I* and Si*, DFT's layers rebuild the face or react, so their saturation is unsure, and a real face may go on reacting.", "rev-vdW-DF2": 50.0, "r²SCAN+rVV10": 0.0, "RPBE": 0.0}, {"member": "Si3H8", "note": "With shared crowding, 25 K. That rate is an upper bound, and the pressure can be several powers of ten off, so any etching, onset or end of growth there is unsure. In rev-vdW-DF2 NbI5's dose is over 10,000 times its vapour pressure at 50 to 75 °C, so it would probably just condense there. The model doesn't let it, so any growth there may be false. Such swings need the model's uniform layer, and may not be real. In rev-vdW-DF2 at 150 to 400 °C a dose converts or removes nearly all of the main solid in the one layer within reach, so with a deeper reach it might go on. Near or below the simulated amounts of I* and Si*, DFT's layers rebuild the face or react, so their saturation is unsure, and a real face may go on reacting.", "rev-vdW-DF2": 75.0, "RPBE": 0.0}, {"member": "SiCl4 and then H2", "note": "That rate is an upper bound, and the pressure can be several powers of ten off, so any etching, onset or end of growth there is unsure. In rev-vdW-DF2 NbI5's dose is over 10,000 times its vapour pressure at 50 to 75 °C, so it would probably just condense there. The model doesn't let it, so any growth there may be false. In rev-vdW-DF2 at 175 to 400 °C a dose converts or removes nearly all of the main solid in the one layer within reach, so with a deeper reach it might go on. Near or below the simulated amounts of I*, DFT's layers rebuild the face or react, so their saturation is unsure, and a real face may go on reacting.", "rev-vdW-DF2": 0.0, "r²SCAN+rVV10": 0.0, "optB88-vdW": 0.0, "RPBE": 0.0}, {"member": "SiH2Cl2", "note": "That rate is an upper bound, and the pressure can be several powers of ten off, so any etching, onset or end of growth there is unsure. In rev-vdW-DF2 NbI5's dose is over 10,000 times its vapour pressure at 50 to 75 °C, so it would probably just condense there. The model doesn't let it, so any growth there may be false. In rev-vdW-DF2 at 200 to 400 °C a dose converts or removes nearly all of the main solid in the one layer within reach, so with a deeper reach it might go on. Near or below the simulated amounts of Cl* and I*, DFT's layers rebuild the face or react, so their saturation is unsure, and a real face may go on reacting.", "rev-vdW-DF2": 0.0, "r²SCAN+rVV10": 0.0, "optB88-vdW": 0.0, "RPBE": 0.0}, {"member": "SiH2I2", "note": "With shared crowding, 0 K. That rate is an upper bound, and the pressure can be several powers of ten off, so any etching, onset or end of growth there is unsure. In rev-vdW-DF2 NbI5's dose is over 10,000 times its vapour pressure at 50 to 75 °C, so it would probably just condense there. The model doesn't let it, so any growth there may be false. In rev-vdW-DF2 at 150 to 400 °C a dose converts or removes nearly all of the main solid in the one layer within reach, so with a deeper reach it might go on. Near or below the simulated amounts of I* and Si*, DFT's layers rebuild the face or react, so their saturation is unsure, and a real face may go on reacting.", "r²SCAN+rVV10": 0.0, "RPBE": 0.0}, {"member": "SiH3CH3", "note": "That rate is an upper bound, and the pressure can be several powers of ten off, so any etching, onset or end of growth there is unsure. In rev-vdW-DF2 NbI5's dose is over 10,000 times its vapour pressure at 50 to 75 °C, so it would probably just condense there. The model doesn't let it, so any growth there may be false. At 150 °C in optB88-vdW the cycles don't settle, but swing, and their mean is given. Such swings need the model's uniform layer, and may not be real. In rev-vdW-DF2 at 150 to 400 °C a dose converts or removes nearly all of the main solid in the one layer within reach, so with a deeper reach it might go on. Near or below the simulated amounts of I* and Si*, DFT's layers rebuild the face or react, so their saturation is unsure, and a real face may go on reacting.", "rev-vdW-DF2": 0.0, "r²SCAN+rVV10": 0.0, "optB88-vdW": 0.0, "RPBE": 0.0}, {"member": "SiH3Cl", "note": "With shared crowding, 0 K. That rate is an upper bound, and the pressure can be several powers of ten off, so any etching, onset or end of growth there is unsure. In rev-vdW-DF2 NbI5's dose is over 10,000 times its vapour pressure at 50 to 75 °C, so it would probably just condense there. The model doesn't let it, so any growth there may be false. In rev-vdW-DF2 at 150 to 400 °C a dose converts or removes nearly all of the main solid in the one layer within reach, so with a deeper reach it might go on. Near or below the simulated amounts of Cl*, I* and Si*, DFT's layers rebuild the face or react, so their saturation is unsure, and a real face may go on reacting.", "rev-vdW-DF2": 50.0, "r²SCAN+rVV10": 0.0, "RPBE": 0.0}, {"member": "SiH3N(CH3)2", "note": "That rate is an upper bound, and the pressure can be several powers of ten off, so any etching, onset or end of growth there is unsure. In rev-vdW-DF2 NbI5's dose is over 10,000 times its vapour pressure at 50 to 75 °C, so it would probably just condense there. The model doesn't let it, so any growth there may be false. In rev-vdW-DF2 at 225 to 400 °C a dose converts or removes nearly all of the main solid in the one layer within reach, so with a deeper reach it might go on. Near or below the simulated amounts of I*, NH*, N* and Si*, DFT's layers rebuild the face or react, so their saturation is unsure, and a real face may go on reacting.", "rev-vdW-DF2": 0.0, "r²SCAN+rVV10": 0.0, "optB88-vdW": 0.0, "RPBE": 0.0}, {"member": "SiH4", "note": "With shared crowding, 0 K. That rate is an upper bound, and the pressure can be several powers of ten off, so any etching, onset or end of growth there is unsure. In rev-vdW-DF2 NbI5's dose is over 10,000 times its vapour pressure at 50 to 75 °C, so it would probably just condense there. The model doesn't let it, so any growth there may be false. At 75 °C in r²SCAN+rVV10, where no growth is given, Nb starts to deposit within 200 more cycles, though perhaps not as the pure film. A functional was run so long at one temperature at most, so growth may start late at others too. In rev-vdW-DF2 at 150 to 400 °C a dose converts or removes nearly all of the main solid in the one layer within reach, so with a deeper reach it might go on. Near or below the simulated amounts of H*, I* and Si*, DFT's layers rebuild the face or react, so their saturation is unsure, and a real face may go on reacting.", "rev-vdW-DF2": 75.0, "r²SCAN+rVV10": 0.0, "RPBE": 0.0}, {"member": "SiH4 and then H2", "note": "With shared crowding, 0 K. That rate is an upper bound, and the pressure can be several powers of ten off, so any etching, onset or end of growth there is unsure. In rev-vdW-DF2 NbI5's dose is over 10,000 times its vapour pressure at 50 to 75 °C, so it would probably just condense there. The model doesn't let it, so any growth there may be false. At 50 °C in r²SCAN+rVV10, where no growth is given, Nb starts to deposit within 200 more cycles, though perhaps not as the pure film. A functional was run so long at one temperature at most, so growth may start late at others too. In rev-vdW-DF2 at 150 to 400 °C a dose converts or removes nearly all of the main solid in the one layer within reach, so with a deeper reach it might go on. Near or below the simulated amounts of H*, I* and Si*, DFT's layers rebuild the face or react, so their saturation is unsure, and a real face may go on reacting.", "rev-vdW-DF2": 75.0, "r²SCAN+rVV10": 0.0, "RPBE": 0.0}, {"member": "SiHCl3 and then H2", "note": "That rate is an upper bound, and the pressure can be several powers of ten off, so any etching, onset or end of growth there is unsure. In rev-vdW-DF2 NbI5's dose is over 10,000 times its vapour pressure at 50 to 75 °C, so it would probably just condense there. The model doesn't let it, so any growth there may be false. In rev-vdW-DF2 at 225 to 400 °C a dose converts or removes nearly all of the main solid in the one layer within reach, so with a deeper reach it might go on. Near or below the simulated amounts of Cl* and I*, DFT's layers rebuild the face or react, so their saturation is unsure, and a real face may go on reacting.", "rev-vdW-DF2": 0.0, "r²SCAN+rVV10": 0.0, "optB88-vdW": 0.0, "RPBE": 0.0}]}]}